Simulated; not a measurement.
{"title": "Diffusion of In through Mo₂C, as an interstitial", "series": ["Guests in Mo₂C, between the sites", "In in conducting carbides, between the sites"], "method": "Plane-wave PAW DFT in our DFT code, in a neutral periodic cell of the ideal crystal, of fixed size, at 0 K, with no zero-point energy or spin–orbit coupling. The learned potential PET-OMat-S 1.0 proposed starting structures, and gives none of the values. r²SCAN relaxed them with quicker settings: a 2×2×2 k-mesh, a smearing of 0.2 eV, coarser grids, larger cores for a host's late metals, and plane waves that fade out around 390 eV. r²SCAN's energies are single points at those structures, on a 6×6×5 mesh (interpolated from a coarser one) with that cutoff at 450 eV and a search for lower electronic and magnetic states, and are extrapolated from a smearing of 0.1 eV to none. PBEsol, RPBE and optB86b-vdW gave single points on the coarse mesh, with spin only where r²SCAN has moments and with those structures stretched to each one's own lattice, and take r²SCAN's correction for the mesh.", "search": "The potential found 18 forms and tried 75 paths between them. r²SCAN then made 29 relaxations, screened the saddles that could matter by single points, and made 19 climbing-image elastic bands, from bent starts. No saddle's vibrations were calculated. The search lets the guest push out a host atom that stays near, but adds no other defect to the ideal crystal. This is diffusion through the perfect lattice, while in a real film grain boundaries are often much faster.", "definitions": "The migration barrier is the highest saddle of the lowest path found on which the guest can travel without end, over the defect's lowest form. The highest saddle over the guest's own element is the solution energy plus the barrier. The guest comes from body-centred tetragonal In. The host's formation energy takes its carbon from diamond. A relaxation volume is by how much the defect would swell the crystal at a fixed shape (which the bulk modulus also assumes), and directions are on the conventional cell's three axes.", "known_errors": "Interstitials' barriers in compounds haven't been checked against measurements. In tests, a final mesh 1.6 times as dense moved 9 barriers by 0.01 eV on average (0.4% of their size, and 0.03 eV at most), and 21 vacancies' formation energies by 0.03 eV on average (1.4% of their size, and 0.13 eV at most). Cells of twice the size moved 14 barriers by 0.09 eV on average (3.0% of their size, and 0.39 eV at most), and 12 vacancies' formation energies by 0.07 eV on average (2.3% of their size, and 0.29 eV at most). VASP in our DFT code's place moved 7 barriers by 0.01 eV on average (0.3% of their size, and 0.02 eV at most), and 4 vacancies' formation energies by 0.01 eV on average (0.3% of their size, and 0.02 eV at most). The search can miss a lower path or form. Of 53 routes that a test searched again, twice as hard and with other potentials, 4 ended with a saddle or a resting form over 0.1 eV lower, and 2 with one that much higher, by up to 23% of the barrier. ", "host": {"name": "Mo₂C", "structure": "anti-α-PbO₂ type", "space_group": "Pbcn (60)", "r²SCAN lattice constants, Å": [4.725, 6.052, 5.209], "r²SCAN bulk modulus, GPa": 308, "supercell": "144 sites, at least 12.05 Å from their images", "formation energy, eV per atom": {"r²SCAN": -0.17, "PBEsol": -0.2, "RPBE": -0.18, "optB86b-vdW": -0.19}, "r²SCAN mean Bader charges, e": {"Mo": 0.8, "C": -1.61}, "r²SCAN chemical potentials, in eV from the pure elements'": {"Mo-rich": {"Mo": 0.0, "C": -0.51}, "C-rich": {"Mo": -0.25, "C": 0.0}}}, "values": {"migration barrier, eV": {"r²SCAN": 0.68, "PBEsol": 0.55, "RPBE": 0.52, "optB86b-vdW": 0.55}, "solution energy, eV": {"r²SCAN": 7.66, "PBEsol": 7.78, "RPBE": 7.87, "optB86b-vdW": 7.59}, "highest saddle over the guest's own element, eV": {"r²SCAN": 8.34, "PBEsol": 8.33, "RPBE": 8.39, "optB86b-vdW": 8.14}, "directions": "That barrier is for travel along [0 0 1] or any equivalent.", "migration barrier in all three dimensions, eV": {"r²SCAN": 1.75, "PBEsol": 1.82, "RPBE": 1.64, "optB86b-vdW": 1.75}, "agreement": "r²SCAN, PBEsol, RPBE and optB86b-vdW put the migration barrier from 0.52 to 0.68 eV, a spread of 24% of r²SCAN's value."}, "rates": {"about": "Each is log₁₀ of a rate in s⁻¹, as ν exp(−E/kT) with that functional's energy. ν is 1.4 THz, the frequency in a sine-shaped well of the limiting hop's r²SCAN height, length and mass. That leaves out the entropy and the number of equivalent hops, which can add two or more decades, and an error of 0.1 eV is 0.75 decades at 400 °C.", "one interstitial's passages over the highest saddle": {"100 °C": {"r²SCAN": 3.0, "PBEsol": 4.7, "RPBE": 5.2, "optB86b-vdW": 4.7}, "400 °C": {"r²SCAN": 7.1, "PBEsol": 8.0, "RPBE": 8.3, "optB86b-vdW": 8.0}, "800 °C": {"r²SCAN": 9.0, "PBEsol": 9.6, "RPBE": 9.7, "optB86b-vdW": 9.6}}}, "the lowest form, in r²SCAN": {"form": "The guest lies off the sites, 0.88 Å from the nearest. Empty or shared sites: Mo (0.9 Å from the guest), C (1.3 Å from the guest), Mo (3.7 Å from the guest). An atom of Mo (2.5 Å from the guest) lies off the sites, 2.29 Å from an atom of C. An atom of C (3.3 Å from the guest) lies off the sites, 2.07 Å from an atom of Mo. An atom of Mo (4.2 Å from the guest) lies off the sites, 2.23 Å from an atom of C.", "guest's nearest atoms' distances, Å": {"Mo": [2.52, 2.55, 2.69, 2.71, 2.75, 2.94, 3.0, 3.21, 3.25], "C": [2.59, 2.67, 3.2]}, "guest's Bader charge, e": 0.13, "guest's Bader volume, Å³": 16.0, "guest's moment, μB": 0.0, "relaxation volume, Å³": 20.1, "atoms around the guest (x y z from it, Å)": "Mo -1.36 -1.21 -1.74; Mo -0.19 1.02 2.33; C 0.85 -0.66 -2.36; C -1.48 -2.20 0.32; Mo 2.23 -0.65 1.36; Mo -0.16 2.64 -0.60; Mo 2.13 0.87 -1.51; Mo -2.60 -0.66 1.21; Mo -0.26 -2.15 2.08; C 0.92 -0.64 2.99; Mo -2.68 1.04 -1.43; Mo 2.03 -2.12 -1.39; C 3.14 0.89 0.32; Mo -0.26 0.91 -3.20; Mo 2.04 2.39 1.23"}, "the highest saddle, in r²SCAN": {"on a hop in which": "the guest moves 2.93 Å", "guest's nearest atoms' distances, Å": {"Mo": [2.42, 2.42, 2.69, 2.7, 2.73, 2.73], "C": [2.75, 2.76, 2.79, 2.8, 2.83, 2.83]}, "guest's Bader charge, e": 0.28, "guest's Bader volume, Å³": 14.7, "guest's moment, μB": 0.0, "relaxation volume, Å³": 21.4, "atoms around the guest (x y z from it, Å)": "Mo 1.80 1.44 0.75; Mo -1.82 -1.42 -0.75; Mo 1.18 -0.81 -2.28; Mo -1.21 0.80 2.27; Mo 1.27 -2.39 0.35; Mo -1.30 2.38 -0.36; C -0.04 2.37 1.38; C 0.01 -2.38 -1.39; C 2.37 -0.71 1.29; C 2.36 0.74 -1.31; C -2.41 0.70 -1.30; C -2.40 -0.75 1.30; Mo 1.19 -0.72 2.97; Mo -1.22 0.72 -2.98; Mo 1.22 2.27 -2.18; Mo -1.25 -2.28 2.17"}, "path": {"about": "Energies here are r²SCAN's with the quicker settings, over form A, which is the lowest with the final ones. These hops can be repeated without end, and each round advances the guest by 2.6 Å along [0 0 1] on average.", "forms": {"A": {"energy, eV": 0.0, "form": "The guest lies off the sites, 0.88 Å from the nearest. Empty or shared sites: Mo (0.9 Å from the guest), C (1.3 Å from the guest), Mo (3.7 Å from the guest). An atom of Mo (2.5 Å from the guest) lies off the sites, 2.29 Å from an atom of C. An atom of C (3.3 Å from the guest) lies off the sites, 2.07 Å from an atom of Mo. An atom of Mo (4.2 Å from the guest) lies off the sites, 2.23 Å from an atom of C."}, "B": {"energy, eV": 0.27, "form": "The guest lies off the sites, 1.79 Å from the nearest. Empty or shared site: Mo (1.8 Å from the guest). An atom of Mo (2.4 Å from the guest) lies off the sites, 2.08 Å from an atom of C."}}, "hops": [{"from": "B", "to": "B", "in which": "the guest moves 2.93 Å", "top, eV": 0.69}]}, "run_times": ["r²SCAN relaxation of the perfect supercell, in our DFT code (144 atoms): 133 s on 16 vCPUs (AMD EPYC).", "r²SCAN single points at the full cutoff, on the fine mesh with a search for lower electronic states, and on the coarse mesh, in our DFT code (144 atoms): 696 s on 32 vCPUs (AMD EPYC).", "single points in PBEsol, RPBE, optB86b-vdW, in our DFT code (144 atoms): 395 s on 8 vCPUs (AMD EPYC).", "relaxations of a reference crystal or molecule in each functional, in our DFT code, 8 runs (1 to 12 atoms): 5 to 66 s each on 8 vCPUs (AMD EPYC, Intel Xeon).", "a search for forms and paths with the learned potential PET-OMat-S 1.0, which only proposes structures (145 atoms): 2,099 s on 8 vCPUs (AMD EPYC).", "a stretch of the search for the lowest path, which is many r²SCAN relaxations and elastic bands, in our DFT code (145 atoms): 633 s on one H100.", "r²SCAN single points at the full cutoff, on the fine mesh with a search for lower electronic states, and on the coarse mesh, in our DFT code, 6 runs (145 atoms): 41 to 50 s each on one H100.", "single points in PBEsol, RPBE, optB86b-vdW, in our DFT code (145 atoms): 45 s on one H100."]}